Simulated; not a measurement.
{"formula": "TmZn3P3", "space_group": "P6_3/mmc", "property": "effective masses", "method": {"name": "r²SCAN without spin–orbit coupling or phonons, as the bare bands' conductivity masses, averaged over each edge's carriers at 300 K", "program": "Our DFT code and BoltzTraP2 26.3.1", "known_error": "We have no test with 4f electrons in the core, and in our tests against HSE06 with spin–orbit coupling, r²SCAN's mean masses were 8% off for the electrons of 12 semiconductors and 13% off for the holes of nine, which were mostly too light."}, "notes": ["A carrier's mass is the harmonic mean over directions.", "The distance to the next band is the least at one k-point, among the states within 0.1 eV of the edge.", "Real 4f levels, which are left out, can lie within the gap, and then take the place of a band edge.", "Spin–orbit coupling splits a degenerate valence top, and can make the holes' density-of-states mass lighter.", "The remaining notes are on the crystal's structure and ground state.", "Tm is calculated as trivalent, with its 4f electrons held in the core, so their moment and levels are left out. Its PAW file is pslibrary's, regenerated with an added f projector that was set by agreement with VASP.", "Tm's empty 4f level may really lie below the conduction band, and narrow the gap."], "structure": {"cell": {"a": 3.95, "c": 19.681}, "sites": [["Tm", "2a", 0, 0, 0], ["Zn", "2c", "1/3", "2/3", 0.25], ["Zn", "4f", "1/3", "2/3", 0.6283], ["P", "2d", "1/3", "2/3", 0.75], ["P", "4f", "1/3", "2/3", 0.083]], "relaxed_in": "r²SCAN", "starting_structure": "a guess, made by putting other elements into another crystal's structure, and relaxing or resizing it with learned potentials"}, "values": {"electron_mass_mₑ": 0.47, "electron_masses_by_direction_mₑ": {"in the ab plane": 0.32, "along c": 7.1}, "electron_density_of_states_mass_mₑ": 2.9, "effective_density_of_conduction_states_at_300_K_per_cm3": 1.2e+20, "conduction_bottom_at": "M", "distance_to_the_next_conduction_band_eV": 0.0, "hole_mass_mₑ": 0.44, "hole_masses_by_direction_mₑ": {"in the ab plane": 0.36, "along c": 0.79}, "hole_density_of_states_mass_mₑ": 0.73, "effective_density_of_valence_states_at_300_K_per_cm3": 1.6e+19, "valence_top_at": "Γ", "distance_to_the_next_valence_band_eV": 0.0}, "ground_state": {"method": "r²SCAN", "program": "our DFT code", "energy_above_hull_meV_per_atom": 0, "magnetic_order_without_4f_moments": "none"}, "notes_on_the_results": {"notes": ["Two bands meet at the valence top, to within 5 meV.", "The remaining notes are on the crystal's structure and ground state.", "At its size, the gap in r²SCAN is typically 20 to 40% too narrow, by our tests, and can be under half the real one."]}, "run_times": {"this_property": ["Our DFT code, r²SCAN single point with band energies, 2 runs (14 atoms, 128 k-points): 18 s (bands at 32 k-points) and 20 s (bands at 22 k-points) on 4 vCPUs (Intel Xeon).", "Our DFT code, r²SCAN single point with band energies, 4 runs (14 atoms, 128 k-points): from 11 s (bands at 178 k-points) to 30 s (bands at 320 k-points) on 16 vCPUs (Intel Xeon), summing to 73 s.", "BoltzTraP2, band interpolation and Boltzmann transport (14 atoms, 7 bands, 303 irreducible k-points): 29 s on 4 vCPUs (AMD EPYC).", "Together these used 24 vCPU-minutes."]}}